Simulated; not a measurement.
{"material": "amorphous Ge₂₁Si₅Te₇₄", "family": "chalcogenide glasses", "design": {"Ge": 21, "As": 0, "Sb": 0, "Si": 5, "Ga": 0, "chalcogens": {"Te": 100}}, "nominal_atomic_percent": {"Ge": 21, "Si": 5, "Te": 74.0}, "method": "One small cell of this glass, which a learned potential quenched from the melt. r²SCAN-D3 in the DFT code relaxed the atoms without spin, in a cell whose volume the potential had set, and HSE06 was run on the result. A gap lies between a cell's highest filled and lowest empty levels at Γ. The gap without tail states leaves about four orbitals per hundred atoms out of each band. The formation energy is from the elements' crystals, with no correction. The quench is many orders of magnitude faster than any real melt's, and the glass has no hydrogen or pores, so a deposited film may be denser or lighter. This composition may crystallise or unmix when it is really melted. In tests r²SCAN-D3 lowered the potential's resting cells by 20 to 75 meV/atom, so the potential's structures are approximate.", "check_against_measurements": "None of these values has been checked against measurements.", "atoms_in_the_cell": {"Ge": 17, "Si": 4, "Te": 60}, "shows_crystalline_order": false, "formation_energy_ev_per_atom": 0.059, "r2scan_gap_ev": 0.613, "r2scan_gap_without_tail_states_ev": 1.024, "hse06_gap_ev": 0.944, "hse06_gap_without_tail_states_ev": 1.371, "relaxation": {"converged": true, "steps": 21, "energy_change_ev": -2.331, "largest_force_left_ev_per_angstrom": 0.048}, "structure_from_the_learned_potential": {"cubic_cell_side_angstrom": 14.232, "positions_angstrom": {"Ge": [[4.031, 2.546, 0.735], [5.715, 3.318, 5.826], [6.092, 1.957, 11.849], [13.974, 12.301, 4.587], [0.4, 13.252, 10.476], [0.58, 9.974, 8.472], [2.689, 8.832, 2.247], [5.42, 9.707, 0.038], [2.171, 10.725, 12.451], [6.408, 5.195, 12.497], [12.168, 7.87, 9.566], [11.586, 8.162, 0.321], [8.605, 8.409, 8.126], [13.038, 9.08, 3.879], [12.19, 11.098, 11.531], [5.907, 7.262, 11.175], [7.122, 4.752, 4.369]], "Si": [[6.934, 12.835, 9.699], [9.067, 1.679, 5.287], [13.985, 3.696, 7.483], [0.572, 2.223, 0.76]], "Te": [[0.018, 4.596, 5.162], [9.969, 9.081, 10.231], [2.478, 5.935, 5.369], [0.72, 0.498, 4.29], [2.279, 0.534, 0.083], [6.454, 10.038, 2.418], [13.553, 11.321, 2.127], [8.962, 2.059, 0.362], [9.454, 3.703, 3.838], [0.586, 7.265, 2.741], [3.321, 7.856, 11.009], [5.163, 13.42, 5.188], [13.977, 8.993, 11.119], [4.514, 1.668, 4.175], [12.918, 12.243, 8.811], [4.597, 8.726, 4.019], [2.965, 8.409, 8.337], [5.562, 4.97, 2.272], [2.854, 12.989, 6.734], [7.682, 10.584, 6.807], [14.155, 7.884, 14.199], [6.617, 6.825, 8.716], [0.697, 5.253, 9.243], [3.706, 7.728, 0.092], [7.212, 9.092, 12.483], [10.556, 12.695, 3.058], [5.587, 10.867, 8.84], [1.944, 4.064, 1.69], [13.427, 3.083, 13.065], [7.556, 7.234, 4.964], [5.26, 0.512, 9.809], [11.509, 3.339, 7.901], [8.034, 12.419, 11.936], [7.599, 5.736, 0.584], [2.126, 11.32, 1.729], [3.871, 4.481, 7.291], [12.374, 5.412, 10.436], [10.484, 6.146, 13.177], [13.113, 1.335, 2.416], [11.721, 4.31, 0.69], [6.55, 0.698, 14.169], [11.357, 1.107, 6.248], [7.977, 3.61, 11.171], [9.968, 7.047, 6.366], [8.191, 13.936, 3.912], [2.587, 11.913, 10.019], [1.594, 10.713, 5.686], [10.676, 10.437, 13.794], [10.846, 7.975, 2.791], [7.569, 2.197, 7.258], [10.281, 13.983, 11.345], [11.544, 11.922, 5.572], [14.124, 12.547, 12.94], [0.689, 1.598, 10.426], [4.137, 3.727, 12.441], [10.774, 0.026, 14.096], [8.875, 12.853, 8.078], [13.052, 8.264, 7.188], [4.459, 11.988, 13.441], [0.989, 1.486, 7.655]]}}, "structure_relaxed_by_dft": {"cubic_cell_side_angstrom": 14.232, "positions_angstrom": {"Ge": [[4.319, 2.726, 1.064], [5.665, 3.289, 5.779], [6.349, 1.866, 12.015], [13.716, 12.163, 4.524], [0.879, 13.382, 10.46], [1.039, 10.069, 8.619], [2.548, 8.814, 2.318], [5.39, 9.473, 0.237], [1.976, 10.608, 13.13], [6.603, 5.279, 12.463], [12.122, 7.805, 9.648], [11.48, 8.186, 0.185], [8.806, 8.523, 8.05], [12.713, 9.033, 3.924], [12.265, 11.291, 11.333], [6.119, 7.347, 11.083], [6.933, 4.75, 4.248]], "Si": [[6.778, 12.799, 9.588], [9.018, 1.905, 5.303], [14.022, 3.56, 7.554], [0.717, 2.097, 0.506]], "Te": [[0.107, 4.092, 5.118], [9.961, 9.169, 10.265], [2.518, 5.614, 5.087], [0.377, 0.393, 4.303], [2.553, 0.68, 13.746], [6.392, 9.612, 2.627], [13.236, 11.129, 2.16], [9.214, 2.035, 0.392], [9.355, 3.925, 3.836], [0.41, 7.338, 2.668], [3.523, 7.801, 10.938], [4.617, 13.659, 6.027], [13.874, 9.036, 11.196], [4.37, 1.561, 4.307], [13.347, 13.002, 8.678], [4.335, 8.54, 4.208], [3.004, 8.165, 8.207], [5.404, 5.238, 2.183], [1.888, 13.404, 6.914], [7.652, 10.602, 6.77], [14.071, 7.829, 14.047], [6.801, 6.949, 8.527], [0.592, 5.202, 9.285], [3.526, 7.668, 0.145], [7.267, 9.108, 12.695], [10.172, 12.783, 3.23], [5.227, 11.056, 8.531], [1.939, 3.886, 1.71], [13.66, 3.033, 12.75], [7.322, 7.094, 5.253], [5.243, 0.519, 10.072], [11.599, 3.094, 8.117], [8.136, 12.074, 11.588], [7.752, 5.712, 0.591], [1.909, 11.34, 1.623], [4.138, 4.928, 7.143], [12.381, 5.354, 10.546], [10.412, 6.032, 13.162], [13.119, 1.041, 1.93], [11.841, 4.149, 0.451], [6.851, 0.608, 0.013], [11.224, 1.088, 6.199], [8.125, 3.58, 11.166], [10.242, 7.28, 6.254], [7.965, 14.147, 4.078], [2.818, 11.551, 10.268], [1.408, 10.744, 5.632], [10.794, 10.548, 13.614], [10.679, 7.875, 2.62], [7.546, 2.392, 7.312], [9.899, 14.186, 10.86], [11.305, 11.56, 5.509], [14.218, 12.633, 12.817], [1.812, 1.585, 10.868], [4.478, 3.718, 12.622], [10.844, 0.173, 13.466], [8.608, 13.004, 7.804], [12.836, 8.239, 7.211], [4.353, 11.826, 14.048], [1.752, 1.976, 7.967]]}}, "run_times": ["a learned potential's quench at 0.5 K/ps in LAMMPS, 4 melts to a run, 4 runs (400 atoms): 5,563 to 5,951 s each on 4 vCPUs (AMD EPYC).", "a learned potential's quench of 6 small cells in LAMMPS (81 atoms): 162 s on 4 vCPUs (AMD EPYC).", "r²SCAN-D3 relaxation, 6 runs (80 to 81 atoms): 363 to 469 s each on 16 vCPUs (Intel Xeon).", "r²SCAN-D3 single point, 6 runs (80 to 81 atoms): 15 to 30 s each on 16 vCPUs (Intel Xeon).", "HSE06 single point, 6 runs (80 to 81 atoms): 40 to 90 s each on 16 vCPUs (Intel Xeon)."]}